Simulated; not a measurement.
{"formula": "Ca3PdSi3", "space_group": "C2/m", "property": "Bader charges", "method": {"name": "r²SCAN, with Bader's analysis of the density", "program": "our DFT code", "known_error": "In our tests on over 100 crystals, our DFT code's and VASP's mean charges of an element differed by 0.01 e in the median, and by about 0.3 e at most, in perchlorates, where our DFT code's match a calculation with all the electrons."}, "notes": ["Sites are numbered by element in the order of the structure's list, and are given only where an element's atoms differ by 0.05 e or more.", "A Bader charge is not an oxidation state: in a salt it's usually smaller, and in an alloy it also counts how the atoms share the space.", "Our own script averages the atoms' charges, and gives any maximum of the density on a bond between two like atoms of a non-metal or metalloid to those atoms.", "Electrons between the atoms, as in an electride, count as an atom's unless the density has a maximum there."], "values": {"mean_charges_e": {"Ca": 1.35, "Pd": -1.0, "Si": -1.02}, "charges_of_unlike_sites_e": {"Si1": -0.42, "Si2": -1.34, "Si3": -1.3}, "mean_basin_volumes_Å3": {"Ca": 14.3, "Pd": 24.2, "Si": 28.1}}, "structure": {"cell": {"a": 10.578, "b": 4.396, "c": 13.969, "beta": 111.07}, "sites": [["Ca", "4i", 0.0322, 0, 0.3779], ["Ca", "4i", 0.103, 0, 0.9222], ["Ca", "4i", 0.2473, 0, 0.2314], ["Pd", "4i", 0.2487, 0, 0.5961], ["Si", "4i", 0.3749, 0, 0.4633], ["Si", "4i", 0.3985, 0, 0.9235], ["Si", "4i", 0.4534, 0, 0.7689]], "relaxed_in": "r²SCAN", "starting_structure": "a guess, made by putting other elements into a known structure and scaling its cell"}, "ground_state": {"method": "r²SCAN", "program": "our DFT code", "energy_above_hull_meV_per_atom": 10, "magnetic_order": "none"}, "run_times": {"this_property": ["Our DFT code, r²SCAN single point with Bader charges (14 atoms, 288 k-points): 15 s on 16 vCPUs (AMD EPYC)."]}}